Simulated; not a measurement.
{"series": "Reactions with N2H4 in the gas: protolysis, by its H–NH2NH, at a precursor's CH3O", "what_changes": "the precursor, which may be a fragment of one or the product of its earlier exchanges, and may never have been made", "about": "These values are gathered from the members' own records, and the series may have further members that aren't given here. A pair of members is compared in the methods that have both. The methods disagree on it if two put it in opposite orders, each by more than any stated margin, and it's otherwise too close to tell if one is within that margin. Signs are counted likewise. A percentage is null where the mean size is within the margin. Agreement between methods doesn't show that they're right.", "quantities": [{"quantity": "the reaction's enthalpy at 298 K, in kJ/mol", "methods_and_checks": ["Single points in def2-TZVPD in PySCF, on ωB97X-D3(BJ) structures (or in a few cases ωB97X-V's) that the learned potential OrbMol-v2 proposed, with harmonic thermal terms. Each is one reaction of free molecules in the gas, which was listed by rule, and the pair may react faster in another way. Against measurements on small molecules, ωB97M-V missed three of our five marks. Its reaction enthalpies are off by 7 kJ/mol on average (8%) in 27 cases with no transition metal, which passed, and by 20 (24%) in 14 with one, which missed. Its 16 rates of abstraction are off threefold on average, which passed. Its 12 other rates are off twentyfold, and their changes between like cases by 106%, which missed. The worst are its only two of transition metals: Ti(NMe2)4 with NH3 is ten million times too slow, for no known reason, and Fe(CO)4 with H2, which changes spin, 20,000 times too fast. Its 20 activation energies are off by 7 kJ/mol (42%), which missed. In that order CCSD(T), which lacks that Ti case, is off by 6%, 16%, elevenfold, eightfold and 21%. Four more cases have no calculated rate. Nearly all the rates are of silanes and germanes, and none is of Mo, W, Ru, Rh or Ir, nor of an exchange between centres, a silylation, an addition to an oxo or a transfer of O."], "members": [{"member": "Hf(CH3O)4 + N2H4 → Hf(NH2NH)(CH3O)3 + CH3OH", "ωB97M-V": 41.2, "PW6B95-D3(BJ)": 43.0, "PBE0-D3(BJ)": 41.4, "r²SCAN-D4": 41.2}, {"member": "Nb(CH3O)5 + N2H4 → Nb(NH2NH)(CH3O)4 + CH3OH", "ωB97M-V": 26.8, "PW6B95-D3(BJ)": 25.0, "PBE0-D3(BJ)": 24.7, "r²SCAN-D4": 27.4}, {"member": "Si(OCH3)4 + N2H4 → Si(NHNH2)(OCH3)3 + CH3OH", "ωB97M-V": 49.5, "PW6B95-D3(BJ)": 49.7, "PBE0-D3(BJ)": 45.8, "r²SCAN-D4": 50.1}, {"member": "Ta(CH3O)5 + N2H4 → Ta(NH2NH)(CH3O)4 + CH3OH", "ωB97M-V": 32.3, "PW6B95-D3(BJ)": 30.6, "PBE0-D3(BJ)": 30.4, "r²SCAN-D4": 32.4}], "agreement": {"margin": 4.0, "all methods": {"on_each_member's_sign": {"agree": 4, "disagree": 0}, "on_each_pair's_order": {"agree": 6, "disagree": 0}}, "PW6B95-D3(BJ) against ωB97M-V": {"on_each_member's_sign": {"agree": 4, "disagree": 0}, "on_each_pair's_order": {"agree": 6, "disagree": 0}, "mean_difference": -0.375, "mean_absolute_difference_as_percent_of_the_mean_size": 3.7, "mean_absolute_difference_in_changes_between_members_as_percent_of_their_mean_size": 16.5}, "PBE0-D3(BJ) against ωB97M-V": {"on_each_member's_sign": {"agree": 4, "disagree": 0}, "on_each_pair's_order": {"agree": 6, "disagree": 0}, "mean_difference": -1.88, "mean_absolute_difference_as_percent_of_the_mean_size": 5.3, "mean_absolute_difference_in_changes_between_members_as_percent_of_their_mean_size": 15.5}, "r²SCAN-D4 against ωB97M-V": {"on_each_member's_sign": {"agree": 4, "disagree": 0}, "on_each_pair's_order": {"agree": 6, "disagree": 0}, "mean_difference": 0.325, "mean_absolute_difference_as_percent_of_the_mean_size": 0.9, "mean_absolute_difference_in_changes_between_members_as_percent_of_their_mean_size": 3.0}}}, {"quantity": "the enthalpy of the fastest path's highest saddle over the free reactants at 298 K, in kJ/mol", "methods_and_checks": ["Single points in def2-TZVPD in PySCF, on ωB97X-D3(BJ) structures (or in a few cases ωB97X-V's) that the learned potential OrbMol-v2 proposed, with harmonic thermal terms. Each is one reaction of free molecules in the gas, which was listed by rule, and the pair may react faster in another way. Against measurements on small molecules, ωB97M-V missed three of our five marks. Its reaction enthalpies are off by 7 kJ/mol on average (8%) in 27 cases with no transition metal, which passed, and by 20 (24%) in 14 with one, which missed. Its 16 rates of abstraction are off threefold on average, which passed. Its 12 other rates are off twentyfold, and their changes between like cases by 106%, which missed. The worst are its only two of transition metals: Ti(NMe2)4 with NH3 is ten million times too slow, for no known reason, and Fe(CO)4 with H2, which changes spin, 20,000 times too fast. Its 20 activation energies are off by 7 kJ/mol (42%), which missed. In that order CCSD(T), which lacks that Ti case, is off by 6%, 16%, elevenfold, eightfold and 21%. Four more cases have no calculated rate. Nearly all the rates are of silanes and germanes, and none is of Mo, W, Ru, Rh or Ir, nor of an exchange between centres, a silylation, an addition to an oxo or a transfer of O."], "members": [{"member": "Hf(CH3O)4 + N2H4 → Hf(NH2NH)(CH3O)3 + CH3OH", "ωB97M-V": 0.8, "PW6B95-D3(BJ)": 9.6, "PBE0-D3(BJ)": -0.5, "r²SCAN-D4": -9.8}, {"member": "Nb(CH3O)5 + N2H4 → Nb(NH2NH)(CH3O)4 + CH3OH", "ωB97M-V": 10.1, "PW6B95-D3(BJ)": 15.4, "PBE0-D3(BJ)": 6.9, "r²SCAN-D4": 1.0}, {"member": "Si(OCH3)4 + N2H4 → Si(NHNH2)(OCH3)3 + CH3OH", "ωB97M-V": 103.7, "PW6B95-D3(BJ)": 104.3, "PBE0-D3(BJ)": 95.2, "r²SCAN-D4": 91.8}, {"member": "Ta(CH3O)5 + N2H4 → Ta(NH2NH)(CH3O)4 + CH3OH", "ωB97M-V": 6.5, "PW6B95-D3(BJ)": 11.9, "PBE0-D3(BJ)": 4.2, "r²SCAN-D4": -0.9}], "agreement": {"margin": 4.0, "all methods": {"on_each_member's_sign": {"agree": 1, "disagree": 1, "too_close_to_tell": 2}, "on_each_pair's_order": {"agree": 4, "disagree": 0, "too_close_to_tell": 2}}, "PW6B95-D3(BJ) against ωB97M-V": {"on_each_member's_sign": {"agree": 3, "disagree": 0, "too_close_to_tell": 1}, "on_each_pair's_order": {"agree": 4, "disagree": 0, "too_close_to_tell": 2}, "mean_difference": 5.02, "mean_absolute_difference_as_percent_of_the_mean_size": 16.6, "mean_absolute_difference_in_changes_between_members_as_percent_of_their_mean_size": 7.9}, "PBE0-D3(BJ) against ωB97M-V": {"on_each_member's_sign": {"agree": 3, "disagree": 0, "too_close_to_tell": 1}, "on_each_pair's_order": {"agree": 5, "disagree": 0, "too_close_to_tell": 1}, "mean_difference": -3.82, "mean_absolute_difference_as_percent_of_the_mean_size": 12.6, "mean_absolute_difference_in_changes_between_members_as_percent_of_their_mean_size": 7.2}, "r²SCAN-D4 against ωB97M-V": {"on_each_member's_sign": {"agree": 1, "disagree": 0, "too_close_to_tell": 3}, "on_each_pair's_order": {"agree": 5, "disagree": 0, "too_close_to_tell": 1}, "mean_difference": -9.75, "mean_absolute_difference_as_percent_of_the_mean_size": 32.2, "mean_absolute_difference_in_changes_between_members_as_percent_of_their_mean_size": 4.8}}}]}